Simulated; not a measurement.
{"material": "P3₁21 Te(10-10) on Pnma NaMgF₃(001)", "family": "junctions of semiconductors and insulators", "design": {"substrate": "NaMgF3", "film": "Te", "fit": 1}, "method": "One abrupt interface between two stoichiometric slabs in vacuum, at 0 K, with the film strained to the substrate. Indices are on the axes of each space group's standard setting. Each crystal was relaxed beforehand in r²SCAN+rVV10 in VASP. The learned potential PET-MAD ranked its faces and endings, and with D3 chose the arrangement, and but for magnetic metals and some other magnets set the film's thinning and inner displacements and each slab's far face, which DFT holds as they are. r²SCAN+rVV10 in our DFT code (PAW, 480 eV, dipole correction) relaxed up to 6 Å on each side of the interface, and the same atoms of each slab alone, for up to three pairs of endings. The values are those of the pair with the highest work of separation less the cost of its two cuts, which is the potential's less what the bare slabs gain in DFT. Band edges are those of the unstrained bulk crystals in HSE06, plus any spin–orbit shift from r²SCAN in VASP, lined up by the atoms' potentials in each slab's middle, and followed to the interface along any field there.", "check_against_measurements": {"summary": "The valence offsets were compared with published measurements on 103 pairs, whatever face was measured, and the conduction offsets on 40, many of them derived from measured gaps. They were 0.91 and 0.93 eV off (root mean square). Half of the valence offsets were within 0.38 eV, but 19 missed by over 1 eV, and the worst by 3.9 eV. Sorted afterwards, those with a face that is said to be made neutral by a partly filled plane, or with a warning of a field, did no better than predicting no change, and those with a gap of over 6 eV were about 1.2 eV off. The work and the dipole are unchecked. About a fifth of the library was added after this comparison: most of its magnets, ordered alloys and semimetals, every crystal of over 24 atoms, and those with Pr, Nd or a noble gas.", "properties": {"valence offset": {"bar": "missed, with a mean error in a change of 0.92 eV, against a bar of 0.35 and 1.76 for predicting no change", "least_change_taken_as_resolved": "0.95 eV"}, "conduction offset": {"bar": "missed, with a mean error in a change of 0.70 eV, against a bar of 0.35 and 1.42 for predicting no change", "least_change_taken_as_resolved": "0.95 eV"}}}, "warnings": ["Nothing tests how far the two crystals would react in time, or whether this interface could be grown. Other faces, endings or oxygen contents can give very different values."], "substrate": {"formula": "NaMgF3", "space_group": "Pnma", "lattice_lengths_A": [5.442, 7.553, 5.269], "face": "(001)", "cells_in_the_ending": 1, "outer_planes_before_relaxing": "F₂, F at 0.5 Å, Na₂Mg₂ at 1.0 Å, F at 1.6 Å", "on_the_relaxed_bare_face": "each element's outermost atom lies at a depth of 0.0 Å for F, 0.5 Å for Na and 0.9 Å for Mg", "hse06_gap_eV": 9.61, "r2scan_rvv10_gap_without_spin_orbit_coupling_eV": 8.16, "spin_orbit_coupling_included": false, "bare_ionisation_energy_eV": 10.28, "bare_electron_affinity_eV": 0.67}, "film": {"formula": "Te", "space_group": "P3_121", "lattice_lengths_A": [4.467, 4.467, 5.95], "face": "(10-10)", "cells_in_the_ending": 1, "outer_planes_before_relaxing": "Te, Te at 1.0 Å, Te at 2.1 Å", "note": "The lattice lengths are the unstrained crystal's, and the bare levels the strained film's.", "hse06_gap_eV": 0.41, "r2scan_rvv10_gap_without_spin_orbit_coupling_eV": 0.34, "spin_orbit_coupling_included": true, "bare_ionisation_energy_eV": 4.79, "bare_electron_affinity_eV": 4.38}, "fit": "3 cells of Te(10-10) on 2 of NaMgF₃(001), with [1-21-3] along [010], in 82.2 Å² and 194 atoms; the film is strained by +4.4% and −1.3% in the plane and −2.7% along its normal", "values": {"valence_offset_eV": 5.55, "conduction_offset_eV": -3.64, "work_of_separation_J_per_m2": 0.23, "shortest_distance_across_A": 2.87, "interface_dipole_eV": 0.06, "alignment": "straddling (type I), with the lower conduction edge in Te and the higher valence edge in Te"}, "standard_errors": {}, "definitions": {"valence_offset_eV": "The film's valence edge less the substrate's.", "conduction_offset_eV": "The film's conduction edge less the substrate's.", "work_of_separation_J_per_m2": "The energy to part the interface into two relaxed slabs, with the film still strained.", "shortest_distance_across_A": "The shortest distance between an atom of the substrate and one of the film.", "interface_dipole_eV": "How far joining raises the film's levels against the substrate's, from where a common vacuum level puts them."}, "search": ["the learned potential PET-MAD, with D3's dispersion, relaxed 32 placings, and has a work of separation of 0.28 J/m² for this one", "NaMgF₃ ends, before relaxing and in one cell of its face, in F₂, F at 0.5 Å, Na₂Mg₂ at 1.0 Å, F at 1.6 Å", "Te ends, before relaxing and in one cell of its face, in Te, Te at 1.0 Å, Te at 2.1 Å", "Te is chiral, and the search may have laid it in either hand"], "other_endings": [], "bonding": "shortest distance across 2.87 Å (Te–F, the film's atom first); contacts within 1.17 times their covalent radii and 0.7 Å of both atoms' shortest: Te–Na 2.4 per nm² at 3.32–3.36 Å", "structure": {"cell_A": [[0.0, 7.553, 0.0], [-10.884, 0.0, 0.0], [0.0, 0.0, 56.0]], "symbols": "F F F Na Mg Mg Na F F F F F F Na Mg Mg Na F F F F F F Na Mg Mg Na F F F F F F Na Mg Mg Na F F F F F F Na Mg Mg Na F F F F F F Na Mg Mg Na F F F F F F Na Mg Mg Na F F F F F F Na Mg Mg Na F F F F F F Na Mg Mg Na F F F F F F Na Mg Mg Na F F F F F F Na Mg Mg Na F F F F F F Na Mg Mg Na F F F F F F Na Mg Mg Na F F F F F F Na Mg Mg Na F F F Te Te Te Te Te Te Te Te Te Te Te Te Te Te Te Te Te Te Te Te Te Te Te Te Te Te Te Te Te Te Te Te Te Te Te Te Te Te Te Te Te Te Te Te Te Te Te Te Te Te Te Te Te Te", "substrate_atoms": 140, "positions_from_the_learned_potential_A": [[-3.72, 3.71, 7.58], [-3.72, 0.08, 7.58], [-5.72, 5.67, 7.9], [-2.67, 1.89, 8.35], [-5.35, 7.49, 8.53], [-5.35, 3.84, 8.53], [-2.69, 5.67, 8.08], [-0.3, 1.89, 8.5], [-1.64, 4.05, 9.48], [-1.63, 7.28, 9.49], [-4.45, 4.09, 10.2], [-4.45, 7.24, 10.2], [-2.94, 1.89, 10.6], [-0.32, 5.67, 11.12], [-2.74, 0.0, 11.12], [-2.74, 3.78, 11.12], [-5.2, 1.89, 11.19], [-2.56, 5.67, 11.6], [-1.13, 3.4, 12.19], [-1.12, 0.38, 12.19], [-3.82, 3.4, 12.74], [-3.82, 0.38, 12.74], [-5.27, 5.66, 13.28], [-2.43, 1.89, 13.71], [-5.44, 0.0, 13.79], [-5.44, 3.78, 13.79], [-3.02, 5.66, 13.86], [-0.17, 1.89, 14.3], [-1.62, 4.16, 14.84], [-1.62, 7.17, 14.84], [-4.34, 4.16, 15.37], [-4.34, 7.17, 15.37], [-2.89, 1.89, 15.91], [-0.3, 5.66, 16.35], [-2.72, 0.0, 16.42], [-2.72, 3.78, 16.42], [-5.15, 1.89, 16.5], [-2.55, 5.66, 16.93], [-1.1, 3.4, 17.47], [-1.1, 0.38, 17.47], [-3.82, 3.4, 18.01], [-3.82, 0.38, 18.01], [-5.27, 5.66, 18.55], [-2.43, 1.89, 18.98], [-5.44, 0.0, 19.06], [-5.44, 3.78, 19.06], [-3.02, 5.66, 19.13], [-0.17, 1.89, 19.57], [-1.63, 4.15, 20.1], [-1.62, 7.17, 20.11], [-4.33, 4.14, 20.66], [-4.32, 7.18, 20.65], [-2.87, 1.89, 21.23], [-0.27, 5.68, 21.64], [-2.7, 7.55, 21.73], [-2.7, 3.77, 21.72], [-5.11, 1.89, 21.71], [-2.52, 5.66, 22.23], [-0.99, 3.46, 22.66], [-1.01, 0.3, 22.69], [-3.8, 3.5, 23.36], [-3.82, 0.3, 23.33], [-5.18, 5.68, 24.21], [-2.78, 1.86, 24.76], [-5.54, 0.07, 24.27], [-5.52, 3.73, 24.29], [-2.81, 5.63, 24.45], [-10.65, 1.88, 24.95], [-1.73, 3.82, 25.27], [-1.8, 7.44, 25.26], [-9.16, 3.71, 7.58], [-9.16, 0.08, 7.58], [-0.27, 5.67, 7.9], [-8.11, 1.89, 8.35], [-10.79, 7.49, 8.53], [-10.79, 3.84, 8.53], [-8.13, 5.67, 8.08], [-5.74, 1.89, 8.5], [-7.08, 4.05, 9.48], [-7.08, 7.28, 9.49], [-9.9, 4.09, 10.2], [-9.9, 7.24, 10.2], [-8.38, 1.89, 10.6], [-5.77, 5.67, 11.12], [-8.18, 0.0, 11.12], [-8.18, 3.78, 11.12], [-10.64, 1.89, 11.19], [-8.0, 5.67, 11.6], [-6.57, 3.4, 12.19], [-6.57, 0.38, 12.19], [-9.26, 3.4, 12.74], [-9.26, 0.38, 12.74], [-10.71, 5.66, 13.28], [-7.87, 1.89, 13.71], [0.0, 0.0, 13.79], [0.0, 3.78, 13.79], [-8.46, 5.66, 13.86], [-5.62, 1.89, 14.3], [-7.06, 4.16, 14.84], [-7.06, 7.17, 14.84], [-9.78, 4.16, 15.37], [-9.78, 7.17, 15.37], [-8.34, 1.89, 15.91], [-5.74, 5.66, 16.35], [-8.16, 0.0, 16.42], [-8.16, 3.78, 16.42], [-10.59, 1.89, 16.5], [-7.99, 5.66, 16.93], [-6.54, 3.4, 17.47], [-6.54, 0.38, 17.47], [-9.26, 3.4, 18.01], [-9.26, 0.38, 18.01], [-10.71, 5.66, 18.55], [-7.87, 1.89, 18.98], [0.0, 0.0, 19.06], [0.0, 3.78, 19.06], [-8.46, 5.66, 19.13], [-5.62, 1.89, 19.57], [-7.07, 4.15, 20.11], [-7.07, 7.18, 20.11], [-9.77, 4.16, 20.66], [-9.77, 7.17, 20.66], [-8.36, 1.89, 21.24], [-5.71, 5.67, 21.62], [-8.16, 7.55, 21.73], [-8.16, 3.78, 21.73], [-10.6, 1.86, 21.73], [-7.94, 5.66, 22.25], [-6.45, 3.43, 22.65], [-6.46, 0.35, 22.63], [-9.25, 3.5, 23.38], [-9.28, 0.25, 23.37], [-10.62, 5.64, 24.33], [-8.22, 1.88, 24.68], [-0.12, 0.04, 24.39], [-0.09, 3.7, 24.33], [-8.24, 5.68, 24.51], [-5.2, 1.89, 24.91], [-7.13, 3.9, 25.28], [-7.15, 7.48, 25.24], [-2.51, 7.51, 48.42], [-5.05, 0.71, 47.54], [-4.85, 3.38, 46.48], [-4.26, 6.36, 44.63], [-3.22, 2.04, 43.67], [-6.66, 2.2, 42.65], [-2.44, 0.08, 40.89], [-5.03, 0.79, 39.9], [-4.84, 3.46, 38.89], [-4.26, 6.37, 37.12], [-3.22, 2.04, 36.14], [-6.66, 2.2, 35.13], [-2.44, 0.08, 33.36], [-5.03, 0.79, 32.38], [-4.83, 3.46, 31.39], [-4.22, 6.44, 29.62], [-3.25, 2.12, 28.41], [-6.74, 2.12, 27.69], [-9.77, 2.48, 48.42], [-1.42, 3.23, 47.54], [-1.22, 5.9, 46.48], [-0.63, 1.33, 44.63], [-10.47, 4.56, 43.67], [-3.03, 4.71, 42.65], [-9.7, 2.6, 40.89], [-1.4, 3.3, 39.9], [-1.21, 5.97, 38.89], [-0.63, 1.34, 37.12], [-10.47, 4.56, 36.14], [-3.03, 4.71, 35.13], [-9.7, 2.6, 33.36], [-1.4, 3.3, 32.38], [-1.17, 5.97, 31.4], [-0.66, 1.4, 29.42], [-10.44, 4.56, 28.41], [-3.03, 4.83, 27.65], [-6.14, 5.0, 48.42], [-8.68, 5.75, 47.54], [-8.48, 0.86, 46.48], [-7.88, 3.84, 44.63], [-6.84, 7.08, 43.67], [-10.28, 7.23, 42.65], [-6.07, 5.11, 40.89], [-8.66, 5.82, 39.9], [-8.47, 0.94, 38.89], [-7.88, 3.85, 37.12], [-6.84, 7.08, 36.14], [-10.28, 7.23, 35.13], [-6.07, 5.11, 33.36], [-8.66, 5.82, 32.38], [-8.45, 0.93, 31.39], [-7.9, 3.82, 29.58], [-6.84, 7.05, 28.64], [-10.1, 7.25, 27.65]], "relaxed_positions_A": [[-3.72, 3.71, 7.58], [-3.72, 0.08, 7.58], [-5.72, 5.67, 7.9], [-2.67, 1.89, 8.35], [-5.35, 7.49, 8.53], [-5.35, 3.84, 8.53], [-2.69, 5.67, 8.08], [-0.3, 1.89, 8.5], [-1.64, 4.05, 9.48], [-1.63, 7.28, 9.49], [-4.45, 4.09, 10.2], [-4.45, 7.24, 10.2], [-2.94, 1.89, 10.6], [-0.32, 5.67, 11.12], [-2.74, 0.0, 11.12], [-2.74, 3.78, 11.12], [-5.2, 1.89, 11.19], [-2.56, 5.67, 11.6], [-1.13, 3.4, 12.19], [-1.12, 0.38, 12.19], [-3.82, 3.4, 12.74], [-3.82, 0.38, 12.74], [-5.27, 5.66, 13.28], [-2.43, 1.89, 13.71], [-5.44, 0.0, 13.79], [-5.44, 3.78, 13.79], [-3.02, 5.66, 13.86], [-0.17, 1.89, 14.3], [-1.62, 4.16, 14.84], [-1.62, 7.17, 14.84], [-4.34, 4.16, 15.37], [-4.34, 7.17, 15.37], [-2.89, 1.89, 15.91], [-0.3, 5.66, 16.35], [-2.72, 0.0, 16.42], [-2.72, 3.78, 16.42], [-5.15, 1.89, 16.5], [-2.55, 5.66, 16.93], [-1.1, 3.4, 17.47], [-1.1, 0.38, 17.47], [-3.82, 3.4, 18.01], [-3.82, 0.38, 18.01], [-5.27, 5.66, 18.55], [-2.43, 1.89, 18.98], [-5.44, 0.0, 19.06], [-5.44, 3.78, 19.06], [-3.02, 5.66, 19.13], [-0.17, 1.89, 19.57], [-1.63, 4.15, 20.1], [-1.63, 7.18, 20.1], [-4.33, 4.15, 20.66], [-4.33, 7.18, 20.65], [-2.88, 1.89, 21.23], [-0.25, 5.67, 21.68], [-2.7, 7.56, 21.73], [-2.7, 3.78, 21.72], [-5.11, 1.89, 21.72], [-2.51, 5.67, 22.23], [-1.0, 3.46, 22.66], [-1.01, 0.31, 22.68], [-3.81, 3.51, 23.36], [-3.83, 0.31, 23.33], [-5.18, 5.68, 24.22], [-2.79, 1.86, 24.78], [-5.54, 0.07, 24.29], [-5.53, 3.74, 24.31], [-2.81, 5.64, 24.44], [-10.65, 1.88, 24.96], [-1.73, 3.82, 25.27], [-1.8, 7.44, 25.25], [-9.16, 3.71, 7.58], [-9.16, 0.08, 7.58], [-0.27, 5.67, 7.9], [-8.11, 1.89, 8.35], [-10.79, 7.49, 8.53], [-10.79, 3.84, 8.53], [-8.13, 5.67, 8.08], [-5.74, 1.89, 8.5], [-7.08, 4.05, 9.48], [-7.08, 7.28, 9.49], [-9.9, 4.09, 10.2], [-9.9, 7.24, 10.2], [-8.38, 1.89, 10.6], [-5.77, 5.67, 11.12], [-8.18, 0.0, 11.12], [-8.18, 3.78, 11.12], [-10.64, 1.89, 11.19], [-8.0, 5.67, 11.6], [-6.57, 3.4, 12.19], [-6.57, 0.38, 12.19], [-9.26, 3.4, 12.74], [-9.26, 0.38, 12.74], [-10.71, 5.66, 13.28], [-7.87, 1.89, 13.71], [0.0, 0.0, 13.79], [0.0, 3.78, 13.79], [-8.46, 5.66, 13.86], [-5.62, 1.89, 14.3], [-7.06, 4.16, 14.84], [-7.06, 7.17, 14.84], [-9.78, 4.16, 15.37], [-9.78, 7.17, 15.37], [-8.34, 1.89, 15.91], [-5.74, 5.66, 16.35], [-8.16, 0.0, 16.42], [-8.16, 3.78, 16.42], [-10.59, 1.89, 16.5], [-7.99, 5.66, 16.93], [-6.54, 3.4, 17.47], [-6.54, 0.38, 17.47], [-9.26, 3.4, 18.01], [-9.26, 0.38, 18.01], [-10.71, 5.66, 18.55], [-7.87, 1.89, 18.98], [0.0, 0.0, 19.06], [0.0, 3.78, 19.06], [-8.46, 5.66, 19.13], [-5.62, 1.89, 19.57], [-7.07, 4.15, 20.11], [-7.08, 7.18, 20.11], [-9.77, 4.16, 20.66], [-9.78, 7.17, 20.66], [-8.36, 1.89, 21.24], [-5.7, 5.67, 21.65], [-8.16, 7.55, 21.73], [-8.15, 3.78, 21.73], [-10.58, 1.87, 21.73], [-7.95, 5.66, 22.25], [-6.45, 3.44, 22.65], [-6.46, 0.35, 22.64], [-9.26, 3.49, 23.36], [-9.28, 0.26, 23.37], [-10.64, 5.64, 24.3], [-8.24, 1.89, 24.71], [-0.12, 0.04, 24.38], [-0.09, 3.7, 24.33], [-8.25, 5.7, 24.5], [-5.19, 1.9, 24.93], [-7.16, 3.91, 25.26], [-7.16, 7.49, 25.25], [-2.49, 7.51, 48.38], [-5.03, 0.71, 47.5], [-4.83, 3.37, 46.43], [-4.23, 6.36, 44.59], [-3.2, 2.04, 43.62], [-6.64, 2.19, 42.61], [-2.42, 0.07, 40.84], [-5.01, 0.78, 39.86], [-4.82, 3.45, 38.85], [-4.24, 6.37, 37.08], [-3.2, 2.04, 36.1], [-6.64, 2.19, 35.08], [-2.42, 0.07, 33.32], [-5.01, 0.78, 32.33], [-4.81, 3.48, 31.36], [-4.19, 6.43, 29.57], [-3.27, 2.06, 28.47], [-6.73, 2.11, 27.7], [-9.75, 2.47, 48.38], [-1.4, 3.22, 47.5], [-1.2, 5.89, 46.43], [-0.61, 1.32, 44.59], [-10.45, 4.56, 43.62], [-3.01, 4.71, 42.61], [-9.68, 2.59, 40.84], [-1.38, 3.3, 39.86], [-1.19, 5.97, 38.85], [-0.61, 1.33, 37.08], [-10.45, 4.56, 36.1], [-3.01, 4.71, 35.08], [-9.68, 2.59, 33.32], [-1.38, 3.3, 32.33], [-1.16, 5.99, 31.36], [-0.59, 1.39, 29.42], [-10.46, 4.51, 28.48], [-3.05, 4.77, 27.63], [-6.12, 4.99, 48.38], [-8.66, 5.74, 47.5], [-8.46, 0.86, 46.43], [-7.86, 3.84, 44.59], [-6.82, 7.07, 43.62], [-10.26, 7.23, 42.61], [-6.05, 5.11, 40.84], [-8.64, 5.82, 39.86], [-8.45, 0.93, 38.85], [-7.86, 3.85, 37.08], [-6.82, 7.07, 36.1], [-10.26, 7.23, 35.08], [-6.05, 5.11, 33.32], [-8.64, 5.82, 32.33], [-8.43, 0.95, 31.36], [-7.85, 3.84, 29.57], [-6.87, 7.02, 28.67], [-10.12, 7.22, 27.66]], "largest_force_eV_per_A": 0.07}, "run_times": ["structure search with the learned potential PET-MAD and D3 (194 atoms): 434 s on 16 vCPUs (AMD EPYC).", "r²SCAN+rVV10 potentials and edges of a bulk crystal in our DFT code, 2 runs (3 to 20 atoms): 4 to 5 s each on 16 vCPUs (AMD EPYC).", "HSE06 band edges of a bulk crystal in our DFT code, 2 runs (3 to 20 atoms): 7 to 13 s each on 16 vCPUs (AMD EPYC).", "r²SCAN+rVV10 relaxation of a slab in our DFT code, 3 runs (54 to 194 atoms): 76 to 622 s each on 16 vCPUs (Intel Xeon).", "r²SCAN+rVV10 single point of a slab in our DFT code, 3 runs (54 to 194 atoms): 79 to 416 s each on 16 vCPUs (Intel Xeon)."]}